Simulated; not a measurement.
{"film": "amorphous Sn–Zn oxide (Sn:Zn = 1:1)", "defect": "one H in an oxygen vacancy", "series": "Single H atoms in oxygen vacancies in amorphous Sn–Zn oxide (Sn:Zn = 1:1), from site to site", "method": "Plane-wave PAW DFT in our DFT code, at the one k-point (¼, ¼, ¼) and at the film's own fixed lattice. r²SCAN found the structures, with the middle of a smooth cutoff at 330 eV in the searches and then at 540 eV. HSE06, DD-PBE0 and HISS are single points at those structures, at 510 eV. DD-PBE0 has 1/ε∞ = 0.263 of exact exchange, by the film's calculated ε∞, and HISS is a double range-separated hybrid. An even number of electrons was relaxed without spin, and then tested for a lower magnetic state in r²SCAN, but in the hybrids only at saddles with a narrow gap. \"HSE06, relaxed\" is no single point, but has each structure converged again in HSE06. At each charge DFT relaxed starting structures about the site, and for a full shell that stayed there a learned potential proposed more. The lowest form at the site was taken, which needn't be the lowest in the cell. Where hops were searched, it then settled, step by step, into any lower minimum that it reaches with its electrons kept, either over less than 0.2 eV or, if that minimum is no hop away, by a way no higher than its lowest hop. Values are for the settled form unless they say otherwise. Only forms with the H on metal were searched, and a hydroxyl beside trapped electrons may lie lower, as one did by 1.1 eV in r²SCAN in a cell of amorphous SnO₂. Further electrons count as the defect's if a metal within 4.2 Å of the H has a good share of them, so their trap may be a new bond beside it. Some starts at −1 moved metals, an O or the H by 1 to 3 Å to make room for one, and how fast such a form arises is unknown. The learned potential followed up only the first round of those starts, and only where that gave a new or lower form. A hop moves an O or H by over 1.5 Å to another site, or changes what an H is bonded to. It keeps any trapped electrons at every minimum and saddle on its way, and in r²SCAN has a barrier back of at least 0.15 eV. Its barrier is r²SCAN's highest saddle over the start, with no zero-point energy or correction for images. Where it has several, those within 0.1 eV of that one were tested too, and some lower ones, as where its prefactor is large. Its rate adds the waiting time over any of them that lengthens the wait by a quarter or more in some method. An untested one may still be the slowest. A rate is along that one way, and counts no time in any minimum but the start. A hop's end may fall further. A single hop may be undone, so these aren't the activation energies of diffusion. Climbing-image nudged elastic bands (NEBs) ran towards the likeliest neighbouring minima. A saddle was sought at each hump, and any that converged was relaxed down both sides, until saddles, or NEBs with no hump, joined the two ends, or a few rounds had run. The lowest hops found are given, with each sort of end in turn. Rates are from harmonic transition-state theory with quantum modes and no thermal expansion, times Skodje and Truhlar's tunnelling factor for a parabolic barrier. A prefactor is one saddle's rate divided by exp(−barrier/kT), so it includes the zero-point energy, which the barrier leaves out. Every method's rate has r²SCAN's prefactor, in which any other mode within 15 cm⁻¹ of zero counts as 15. The modes are the whole cell's, at the lower cutoff. Structures and charges are r²SCAN's. A metal counts as bonded to O and to H within 2.6 and 2.35 Å for Sn and 2.5 and 2.25 Å for Zn. A bond to O is broken or made if it passes that by 0.15 Å on both sides. Coordinates are in Å from the O, the vacant site, the H or the middle of two H.", "film's_making": "The film is modelled by 6 cubic and periodic cells of 155 atoms, with no surface and no hydrogen of their own. They're fully oxidised (Sn at +4, Zn at +2), so no cation dopes them, and they have no carriers. A learned potential cooled each from a melt, at 30 K/ps from 1,900 to 700 K, at no pressure. Its cations began mixed at random, and cells so small can't show whether they would separate. r²SCAN relaxed the cells to zero pressure, though a cube keeps a shear stress, mostly of 1 to 2 GPa, and aged them: it put a vacancy (neutral, and +2) or a proton at each O, or a hydride beside each metal atom, relaxed, undid that and relaxed again, and kept forms that were over 0.04 eV lower with no O–O or metal–metal bond. A wider search can still find lower ones. A sputtered or ALD film isn't made so, and its structure may differ.", "known_errors": "A random sample of defects was repeated, across some tens of amorphous oxides of In or Sn with various other cations. At the same structures, 55 r²SCAN barriers differed in VASP by 0.04 eV (root mean square; 5% of their mean). Against the RPA at the same structures, 227 barriers differed by 14% of their mean in r²SCAN, 8% in HSE06, 7% in DD-PBE0 and 18% in HISS (root mean squares). On average r²SCAN's were 7% lower, and HISS's 7% higher. The following tests are of the same methods in amorphous In–Ga–Zn oxides, and not in this film. At 34 sites r²SCAN's search was repeated with twice the effort and another seed. Of their 50 lowest barriers, 37 stayed within 0.05 eV. The rest moved by a median of 24%, and three several-fold, mostly as the defect began in another form. At the full cutoff and with opposite finite differences, 12 hops' r²SCAN prefactors moved by 0.08 of a decade (root mean square; 20%), but the harmonic approximation itself wasn't tested. Converged again in cells eight times as large, in r²SCAN at the lower cutoff, 61 barriers moved by 0.10 eV (root mean square; 12% of their mean), and most where the defect rearranges the film widely. Nine more had saddles whose filled level lay over r²SCAN's conduction edge or within 0.3 eV of it, and at least four of those ionised. Even with their electrons kept at the defect, the nine fell by 25% on average (17% in HSE06 at those structures), and two by over 75%.", "lab_check": "Nothing that this method gives for defects in this film has been checked against measurements. Against six measured amorphous oxides with Sn or Mg, HSE06's gaps were on average 31% too narrow, and HISS's and DD-PBE0's 12 and 15% off (root mean squares). What follows is of the same method in oxides of In, Ga and Zn alone. We found no measured barrier or rate that is known to be this defect's, so these values are unchecked. Models of films' anneals and transistors' drift that were built on like calculations have missed their tests against measurements.", "cell": {"atoms": "Sn31 Zn31 O93", "side_Å": 12.5, "film's_density_g/cm³": 6.2}, "site": "cell 1, site 73 (Sn3Zn), an O that was chosen at random, apart from its cell's others", "charges": [{"charge": "+1", "start": {"vacant_O_site_in_the_perfect_film": {"its_metals_(and_how_many_O_each_has)": "Sn at 2.08 Å (6 O), Sn at 2.09 Å (6 O), Sn at 2.11 Å (6 O), Zn at 2.26 Å (5 O)", "Bader_charge_e": -1.32, "electron's_potential_energy_over_the_mean_at_O_eV": -0.54}, "hydrogen_is": "H on metal", "hydrogen": [{"nearest_O_Å": 2.602, "its_metals": "Sn at 2.02 Å (5 O), Sn at 2.14 Å (5 O), Sn at 2.25 Å (5 O)", "Bader_charge_e": -0.51}]}, "search": "36 relaxations at neighbouring places, 33 NEBs and 47 saddles", "hops": [{"hop": "H moves among the metals", "saddles_on_the_way": 1, "H_moves_Å": [1.88], "film's_change": {"furthest_move": "O by 1.95 Å", "move_over_0.5_Å": "8 O and 3 Zn", "bonds_broken": "1 Sn–O and 6 Zn–O", "bonds_made": "1 Sn–O and 5 Zn–O"}, "saddle": {"its_unstable_mode_moves_most": "O", "hydrogen": [{"nearest_O_Å": 2.399, "its_metals": "Sn at 1.96 Å (5 O), Sn at 2.03 Å (5 O), Zn at 2.17 Å (4 O)", "Bader_charge_e": -0.49}], "moving_O's_metals": "Zn at 1.89 Å (4 O), Sn at 1.91 Å (5 O)", "atoms_within_3.5_Å_of_the_moving_O_xyz": "O 0.00 0.00 0.00; Zn -1.74 0.40 -0.63; Sn 1.08 -1.20 -1.02; H 1.16 1.17 -1.74; O -1.31 2.41 -0.34; O -0.71 0.80 2.59; O -0.14 -2.81 -0.71; O 2.15 -1.99 0.53; O -2.74 -1.17 -0.12; Sn -0.80 2.56 1.61; O 0.43 -1.10 -2.97; Zn -0.44 0.67 -3.12; Sn 0.44 2.94 -1.27; O 1.07 2.97 0.83; Sn -1.95 -2.35 1.19; O -2.27 0.83 -2.38", "imaginary_wavenumber_cm⁻¹": 48}, "end": {"hydrogen_is": "H on metal", "hydrogen": [{"nearest_O_Å": 2.283, "its_metals": "Zn at 1.69 Å (4 O), Sn at 1.94 Å (5 O)", "Bader_charge_e": -0.44}]}, "end_over_the_start_eV": {"r²SCAN": 0.19, "HSE06": 0.18, "DD-PBE0": 0.17, "HISS": 0.1}, "barrier_eV": {"r²SCAN": 0.76, "HSE06": 0.73, "DD-PBE0": 0.73, "HISS": 0.67}, "barrier's_range_across_methods": {"eV": 0.09, "percent_of_their_mean": 13}, "zero-point_change_eV": 0.03, "rates": {"100 °C": {"prefactor_THz": 3.2, "log10_of_the_rate_per_second": {"r²SCAN": 2.2, "HSE06": 2.6, "DD-PBE0": 2.7, "HISS": 3.4}, "range_in_decades": 1.2, "H's_rate_over_D's": 0.9}, "250 °C": {"prefactor_THz": 4.2, "log10_of_the_rate_per_second": {"r²SCAN": 5.3, "HSE06": 5.6, "DD-PBE0": 5.6, "HISS": 6.2}, "range_in_decades": 0.9, "H's_rate_over_D's": 0.9}, "400 °C": {"prefactor_THz": 4.8, "log10_of_the_rate_per_second": {"r²SCAN": 7.0, "HSE06": 7.2, "DD-PBE0": 7.2, "HISS": 7.6}, "range_in_decades": 0.7, "H's_rate_over_D's": 1.0}}, "notes": ["At the saddle, relaxing in HSE06 led to another structure, with a move of 0.8 Å, so that has no value."]}, {"hop": "from H on metal to a hydroxyl", "saddles_on_the_way": 2, "H_moves_Å": [3.86], "film's_change": {"furthest_move": "O by 1.06 Å", "move_over_0.5_Å": "2 O and 1 Zn", "bonds_broken": "1 Sn–O and 1 Zn–O", "bonds_made": "1 Sn–O and 1 Zn–O"}, "saddle": {"its_unstable_mode_moves_most": "H", "hydrogen": [{"nearest_O_Å": 1.58, "its_metals": "Zn at 1.79 Å (4 O), Sn at 1.85 Å (4 O)", "Bader_charge_e": -0.11}], "atoms_within_3.5_Å_of_the_moving_H_xyz": "H 0.00 0.00 0.00; O -0.91 0.35 -1.24; Zn -0.84 -1.55 -0.32; Sn 0.37 0.61 1.71; O 2.37 0.87 0.87; O -0.13 2.44 1.38; O -2.60 -1.22 0.37; Zn -2.84 0.67 -0.32; O -1.44 0.12 2.60; Zn -0.64 2.10 -2.20; O 0.23 -3.12 -0.17; O 1.30 1.66 -2.49; Zn 2.31 2.18 -0.92; O 2.91 -1.04 -1.27; O -1.52 -2.30 -2.02; Sn 3.20 -0.99 0.75; Zn 1.94 -0.21 -2.89", "imaginary_wavenumber_cm⁻¹": 925}, "end": {"hydrogen_is": "a hydroxyl", "hydrogen": [{"nearest_O_Å": 1.023, "next_O_Å": 1.53, "between_those_O_Å": 2.47, "nearest_O's_metals": "Zn at 1.97 Å (4 O), Sn at 2.16 Å (6 O), Zn at 2.28 Å (5 O)", "Bader_charge_e": 0.63}], "trapped_electrons": {"of_the_highest_filled_level": "Sn with 4 O has 21% (and gains 0.98 e), Zn with 4 O has 7% (and gains 0.10 e)", "closest_of_those_metals": "Sn–Zn at 2.93 Å, against 3.03 in the perfect film"}}, "end_over_the_start_eV": {"r²SCAN": -0.62, "HSE06": -0.69, "DD-PBE0": -0.69, "HISS": -0.64}, "barrier_eV": {"r²SCAN": 1.37, "HSE06": 1.45, "DD-PBE0": 1.46, "HISS": 1.57}, "barrier's_range_across_methods": {"eV": 0.2, "percent_of_their_mean": 14}, "zero-point_change_eV": -0.01, "rates": {"100 °C": {"prefactor_THz": 6.5, "log10_of_the_rate_per_second": {"r²SCAN": -5.7, "HSE06": -6.7, "DD-PBE0": -6.9, "HISS": -8.4}, "range_in_decades": 2.7, "H's_rate_over_D's": 1.8}, "250 °C": {"prefactor_THz": 5.1, "log10_of_the_rate_per_second": {"r²SCAN": -0.5, "HSE06": -1.2, "DD-PBE0": -1.4, "HISS": -2.4}, "range_in_decades": 2.0, "H's_rate_over_D's": 1.5}, "400 °C": {"prefactor_THz": 4.7, "log10_of_the_rate_per_second": {"r²SCAN": 2.4, "HSE06": 1.8, "DD-PBE0": 1.7, "HISS": 0.9}, "range_in_decades": 1.5, "H's_rate_over_D's": 1.4}}}, {"hop": "from H on metal to a hydroxyl", "saddles_on_the_way": 1, "H_moves_Å": [2.6], "film's_change": {"furthest_move": "Zn by 0.57 Å", "move_over_0.5_Å": "1 Zn and 1 Sn", "bonds_broken": "1 Zn–O"}, "saddle": {"its_unstable_mode_moves_most": "H", "hydrogen": [{"nearest_O_Å": 1.365, "next_O_Å": 2.61, "between_those_O_Å": 2.53, "nearest_O's_metals": "Zn at 1.87 Å (4 O), Sn at 1.99 Å (5 O)", "its_metals": "Sn at 2.09 Å (5 O), Zn at 2.17 Å (4 O), Sn at 2.23 Å (5 O), Sn at 2.31 Å (5 O)", "Bader_charge_e": -0.1}], "atoms_within_3.5_Å_of_the_moving_H_xyz": "H 0.00 0.00 0.00; O -0.42 -1.14 -0.62; Sn -0.45 1.93 0.66; Zn -1.80 -0.03 -1.22; Sn 2.20 0.32 -0.05; Sn 0.04 -2.03 1.10; O 1.94 -1.75 0.08; O -1.54 1.92 -1.28; O 1.57 2.30 -0.04; O 2.07 0.20 -2.09; O -2.17 1.33 1.64; O -1.69 -1.59 2.06; Zn 1.88 -1.98 -1.96; Zn -3.09 -0.41 1.32; O 2.84 0.55 1.82", "imaginary_wavenumber_cm⁻¹": 1271}, "end": {"hydrogen_is": "a hydroxyl", "hydrogen": [{"nearest_O_Å": 0.966, "next_O_Å": 2.18, "between_those_O_Å": 2.77, "nearest_O's_metals": "Zn at 1.94 Å (4 O), Sn at 2.31 Å (6 O), Sn at 2.41 Å (5 O)", "Bader_charge_e": 0.56}], "trapped_electrons": {"of_the_highest_filled_level": "Sn with 5 O has 24% (and gains 0.92 e)"}}, "end_over_the_start_eV": {"r²SCAN": -0.08, "HSE06": -0.16, "DD-PBE0": -0.15, "HISS": 0.0}, "barrier_eV": {"r²SCAN": 1.38, "HSE06": 1.41, "DD-PBE0": 1.43, "HISS": 1.63}, "barrier's_range_across_methods": {"eV": 0.26, "percent_of_their_mean": 17}, "zero-point_change_eV": -0.05, "rates": {"100 °C": {"prefactor_THz": 210.0, "log10_of_the_rate_per_second": {"r²SCAN": -4.3, "HSE06": -4.7, "DD-PBE0": -5.0, "HISS": -7.8}, "range_in_decades": 3.5, "H's_rate_over_D's": 3.2}, "250 °C": {"prefactor_THz": 83.0, "log10_of_the_rate_per_second": {"r²SCAN": 0.6, "HSE06": 0.4, "DD-PBE0": 0.1, "HISS": -1.8}, "range_in_decades": 2.5, "H's_rate_over_D's": 1.9}, "400 °C": {"prefactor_THz": 61.0, "log10_of_the_rate_per_second": {"r²SCAN": 3.5, "HSE06": 3.3, "DD-PBE0": 3.1, "HISS": 1.6}, "range_in_decades": 1.9, "H's_rate_over_D's": 1.7}}, "notes": ["At the end, relaxing in HSE06 led to another structure, with a move of 0.7 Å, so that has no value."]}], "notes": ["At the start, relaxing in HSE06 led to another structure, with a move of 0.8 Å, so that has no value."]}], "note_on_the_runs": "A run of rough relaxations has up to four, with the time of all and the steps of the longest.", "run_times": ["rough r²SCAN relaxations of a search, in our DFT code, 9 runs (155 atoms): 362 to 3,528 s each on 4 vCPUs (AMD EPYC, Intel Xeon).", "rough r²SCAN bands, with their saddles and descents, in our DFT code, 33 runs (155 atoms): 364 to 9,279 s each on 4 vCPUs (AMD EPYC, Intel Xeon).", "r²SCAN saddle search and single point, in our DFT code, 3 runs (155 atoms): 253 to 396 s each on 8 vCPUs (AMD EPYC, Intel Xeon).", "single points in HSE06, DD-PBE0, HISS, with the search for lower states, in our DFT code, 6 runs (155 atoms): 39 to 60 s each on one H100.", "HSE06 saddle search and single point, in our DFT code, 3 runs (155 atoms): 30 to 88 s each on one H100.", "r²SCAN relaxation and single point, in our DFT code, 3 runs (155 atoms): 279 to 528 s each on 8 vCPUs (Intel Xeon).", "HSE06 relaxation and single point, in our DFT code, 3 runs (155 atoms): 23 to 29 s each on one H100.", "the whole cell's rough r²SCAN force constants, by finite differences, in our DFT code, 4 runs (155 atoms): 149 to 199 s each on one H100."]}